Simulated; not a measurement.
{"formula": "Y5In2Ge", "space_group": "I4/mcm", "property": "Bader charges", "method": {"name": "r²SCAN, with Bader's analysis of the density", "program": "our DFT code", "known_error": "In our tests on over 100 crystals, our DFT code's and VASP's mean charges of an element differed by 0.01 e in the median, and by about 0.3 e at most, in perchlorates, where our DFT code's match a calculation with all the electrons."}, "notes": ["Sites are numbered by element in the order of the structure's list, and are given only where an element's atoms differ by 0.05 e or more.", "A Bader charge is not an oxidation state: in a salt it's usually smaller, and in an alloy it also counts how the atoms share the space.", "Our own script averages the atoms' charges, and gives any maximum of the density on a bond between two like atoms of a non-metal or metalloid to those atoms.", "Electrons between the atoms, as in an electride, count as an atom's unless the density has a maximum there."], "caution": "The crystal's structure or ground state is in some doubt; see the notes after the results.", "values": {"mean_charges_e": {"Y": 1.34, "In": -2.04, "Ge": -2.39}, "charges_of_unlike_sites_e": {"Y1": 1.51, "Y2": 1.3}, "mean_basin_volumes_Å3": {"Y": 20.4, "In": 37.8, "Ge": 41.6}, "electrons_outside_the_atoms_per_formula_unit": 0.25}, "structure": {"cell": {"a": 7.951, "c": 14.029}, "sites": [["Y", "4c", 0, 0, 0], ["Y", "16l", 0.1646, 0.6646, 0.1531], ["In", "8h", 0.3699, 0.8699, 0], ["Ge", "4a", 0, 0, 0.25]], "relaxed_in": "r²SCAN", "starting_structure": "a guess, made by putting other elements into a known structure and scaling its cell"}, "ground_state": {"method": "r²SCAN", "program": "our DFT code", "energy_above_hull_meV_per_atom": 105, "magnetic_order": "ferromagnetic", "kind_of_order_is_decided_in_this_method": false}, "notes_on_the_results": {"notes": ["The density has maxima away from the nuclei, whose 0.25 electrons per formula unit belong to no atom.", "The remaining notes are on the crystal's structure and ground state.", "The magnetic order is undecided, since the lowest states are too close to rank with confidence. DFT often gives a metal weak moments that the real one lacks, so this one's may not be real."]}, "run_times": {"this_property": ["Our DFT code, r²SCAN single point with Bader charges, 2 runs (16 atoms, 200 k-points, spin-polarised): 52 to 83 s each on 16 vCPUs (AMD EPYC)."]}}